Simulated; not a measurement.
{"formula": "SrY4Si3O13", "space_group": "P6_3", "property": "effective masses", "method": {"name": "r²SCAN without spin–orbit coupling or phonons, as the bare bands' conductivity masses, averaged over each edge's carriers at 300 K", "program": "The DFT code and BoltzTraP2 26.3.1", "known_error": "We have no test on bands as narrow as its holes', whose masses depend strongly on the functional, and whose real carriers often hop as small polarons, while in our tests the electrons' masses of 12 semiconductors were 8% off HSE06's."}, "notes": ["A carrier's mass is the harmonic mean over directions.", "The distance to the next band is the least at one k-point, among the states within 0.1 eV of the edge.", "Values are capped at 50 mₑ. A heavier mass is only rough, and the interpolation's noise can make it far too light.", "Coordinates of k are in the reciprocal axes of the conventional cell.", "The remaining notes are on the crystal's structure and ground state.", "The gap in r²SCAN is typically 20 to 30% too narrow, by our tests."], "caution": "Some of these results are doubtful; see the notes after them.", "structure": {"cell": {"a": 9.363, "c": 6.901}, "sites": [["Sr", "2b", "1/3", "2/3", -0.0001], ["Y", "2b", "1/3", "2/3", 0.5007], ["Y", "6c", 0.0052, 0.2368, 0.752], ["Si", "6c", 0.0254, 0.3932, 0.2482], ["O", "2a", 0, 0, 0.2385], ["O", "6c", 0.0796, 0.3227, 0.4335], ["O", "6c", 0.0994, 0.3447, 0.0618], ["O", "6c", 0.1171, 0.5929, 0.2739], ["O", "6c", 0.1726, 0.6944, 0.7284]], "relaxed_in": "r²SCAN", "starting_structure": "a guess, made by putting other elements into another crystal's structure, and relaxing or resizing it with learned potentials"}, "values": {"electron_mass_mₑ": 3.0, "electron_masses_by_direction_mₑ": {"in the ab plane": 13, "along c": 1.2}, "electron_density_of_states_mass_mₑ": 6.8, "effective_density_of_conduction_states_at_300_K_per_cm3": 4.5e+20, "conduction_bottom_at": "near k = (0.2, 0, 0)", "distance_to_the_next_conduction_band_eV": 0.0, "hole_mass_mₑ": 4.1, "hole_masses_by_direction_mₑ": {"in the ab plane": "over 50", "along c": 1.4}, "hole_density_of_states_mass_mₑ": 7.3, "effective_density_of_valence_states_at_300_K_per_cm3": 5e+20, "valence_top_at": "Γ", "distance_to_the_next_valence_band_eV": 0.32}, "ground_state": {"method": "r²SCAN", "program": "dft", "energy_above_hull_meV_per_atom": 0, "magnetic_order": "none"}, "notes_on_the_results": {"notes": ["The valence band comes within 0.02 eV of its top at a point near k = (0.2, 0, 0) too.", "Holes, whose edge lies at Γ: 340 mₑ in the ab plane and 1.36 along c, with a harmonic mean of 4.05. Their band comes within 0.02 eV of that edge at a point near k = (0.2, 0, 0), where the gap counts as direct. Their density-of-states mass, with all bands and valleys, is 7.33 mₑ. At the edge's own wavevector, the next band lies 0.44 eV lower. Among the states within 0.1 eV of the edge, that vertical distance falls to about 0.32 eV.", "HSE06 puts the conduction bottom at Γ, so the electrons' masses may differ from these."]}, "run_times": {"this_property": ["r²SCAN single point with band energies, 5 runs (42 atoms, 36 k-points): from 26 s (bands at 20 k-points) to 3.2 min (bands at 320 k-points) on 16 vCPUs (AMD EPYC), summing to 9.7 min.", "r²SCAN single point with band energies (42 atoms, 36 k-points, bands at 1 k-point): 34 s on 4 vCPUs (AMD EPYC).", "BoltzTraP2, band interpolation and Boltzmann transport (42 atoms, 6 bands, 293 irreducible k-points): 6 s on 4 vCPUs (Intel Xeon).", "Together these used 2.6 vCPU-hours."]}}